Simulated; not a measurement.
{"what": "One Ar atom of 35 eV hits bare TiN(100), along the normal, as an ion from a plasma would", "aimed_at": "a point 0.1 Å from the middle of the widest gap between the top atoms", "series": "Other records change one of the energy, the projectile, the angle, the aim and the surface.", "method": "Born–Oppenheimer dynamics on r²SCAN forces from plane-wave PAW DFT in VASP, at a cutoff of 400 eV, with the PAW files Ti_sv_GW, N_GW_new and Ar_GW, the Γ point, Gaussian smearing of 0.2 eV and no dipole correction. Our script moved the atoms by velocity Verlet, with a varying time step. The slab was relaxed in r²SCAN, to forces of 0.03 eV/Å, and starts at rest, with no thermal or zero-point motion. The Ar arrives as a neutral atom with 35 eV far from the surface, and stands for an ion that has been neutralised on its way in. The atoms at the slab's back are on weak springs, with friction and a mass of at least 16 daltons, so that they take up the shock as a deep solid would. Atoms over 5.3 Å to the side of the first contact have a weaker friction, which takes up what would have spread sideways, unless the projectile has touched them or they're off their sites. Spin-polarised states are tried as atoms come loose, but only for H and for those with two or more unpaired electrons when free, and not always for fast ones, which can be taken out from 1 Å beyond a bond's length. If a trial's state is lower, and the atom or group that gains the moment is loose, that gets the difference back as motion, having been pulled back by too high a state. Otherwise the difference is lost. Whatever comes clear of the slab is taken out of the cell, and its energy is corrected for the rest of its way by calculating it and the slab apart. The run ends 60 fs after the last atom had 1 eV or was on its way out, or at a limit of time or steps. It goes on for up to 510 fs after the hardest collision while a halogen, or a projectile heavier than He, is driven in and most of the energy is potential, since it may then rebound. If a bond has changed, an atom other than H is over 2 Å from its place, or the slab has gained or lost an atom, it's then relaxed with its back held, which is a sudden quench.", "surface": "The slab was cut from the bulk crystal, with 4 atomic layers. The lowest 2 are held at the bulk's places. For this impact it was repeated sideways, to 2.5 times the area and thickened by 2.1 Å of its crystal. The cell is Ti₁₀₀N₁₀₀, over 178 Å², and 8.5 Å thick. Here only 40 atoms count as its back, and the rest are free.", "known_errors": "This is one trajectory, and no yield or mean. The first collision changes smoothly with the aim and the energy, but what leaves and what damage stays can change wholly with a shift of a few tenths of an Å, as a real surface's vibrations would bring. The surface is undamaged, where one under a plasma is soon disordered. The electrons stay in their ground state, so an ion's neutralisation energy and any heating of the electrons are left out. Along the part of its path that lies no more than 1 Å outside the slab, Lindhard and Scharff's formula puts the projectile's loss to them at 0.8 eV (2% of its energy), which is only a rough guide for so slow an atom. The usual cells' sizes and frictions were tested with the learned potential NEP89 and a ZBL repulsion, on 780 impacts of Ar at 25 to 75 eV on 13 surfaces, against cells of about 800 to 1,500 atoms, which for the amorphous ones were wider but no deeper. The projectile's fate was the same in 97%, and the energy that it kept differed by a mean 0.4% of the impact's. Where either cell lost an atom off its top, both lost as many in about 70%. The counts of broken bonds differed by 28% of their mean. This sort of impact hasn't been checked against measurements.", "depths": "Depths count down from the host's top, which is the highest atom of its own elements in the slab at rest, outside any loose molecule, and are negative above that. Bonds are judged by distance.", "first_atoms_near_the_line_of_flight_in_r²SCAN": [{"atom": "N", "depth_Å": 0.0, "off_the_line_by_Å": 1.4, "bonded_to": "5 Ti", "its_shortest_bond_Å": 2.12, "Bader_charge_e": -1.77}, {"atom": "N", "depth_Å": 0.0, "off_the_line_by_Å": 1.58, "bonded_to": "5 Ti", "its_shortest_bond_Å": 2.12, "Bader_charge_e": -1.77}, {"atom": "Ti", "depth_Å": 0.18, "off_the_line_by_Å": 1.45, "bonded_to": "5 N", "its_shortest_bond_Å": 1.99, "Bader_charge_e": 1.83}, {"atom": "Ti", "depth_Å": 0.18, "off_the_line_by_Å": 1.54, "bonded_to": "5 N", "its_shortest_bond_Å": 1.99, "Bader_charge_e": 1.83}], "outcome_in_r²SCAN": "The Ar is reflected, and keeps 6.84 eV (19.5% of its energy). Nothing else leaves within 266 fs. No bond is left broken or new.", "the_trajectory_in_r²SCAN": {"fs": 266, "steps": 120, "the_projectile's_greatest_depth_Å": 0.24, "its_closest_approaches_Å": {"N": 1.84, "Ti": 1.73}, "what_came_clear": [{"what": "Ar", "through": "the top", "clear_after_fs": 197, "kinetic_energy_far_away_eV": 6.84, "degrees_from_the_normal": 4, "turned_by_degrees": 176, "cost_of_the_rest_of_its_way_when_taken_out_eV": 0.02}], "greatest_kinetic_energy_of_one_of_the_slab's_atoms_eV": {"Ti": {"in_the_trajectory": 5.98, "from_a_head-on_collision_of_two_free_atoms": 34.72}, "N": {"in_the_trajectory": 3.74, "from_a_head-on_collision_of_two_free_atoms": 26.91}}, "where_the_energy_is_at_the_end_eV": {"the_motion_of_all_that_left": 6.84, "the_motion_of_all_that_stayed": 7.35, "potential_energy": 12.37, "taken_up_by_friction": 8.27, "lost_by_the_total's_error": 0.18}, "some_steps": {"columns": ["fs", "the projectile's depth, Å", "its kinetic energy, eV", "its nearest atom, Å", "the slab's kinetic energy, eV", "the potential energy, eV"], "rows": [[1.0, -3.82, 35.04, "N 4.07", 0.0, -0.03], [6.0, -3.17, 35.02, "N 3.47", 0.0, -0.03], [11.0, -2.52, 34.74, "N 2.89", 0.0, 0.25], [16.1, -1.87, 32.91, "N 2.35", 0.03, 2.02], [21.4, -1.23, 25.8, "N 1.95", 0.69, 8.48], [26.5, -0.73, 14.38, "Ti 1.76", 3.81, 16.8], [29.8, -0.48, 8.23, "Ti 1.73", 7.44, 19.32], [52.6, 0.16, 0.32, "Ti 2.51", 11.89, 22.68], [117.1, -0.69, 2.21, "N 2.43", 9.25, 21.34], [147.1, -2.01, 5.89, "N 2.68", 13.77, 11.62], [170.1, -3.29, 6.83, "N 3.25", 13.61, 9.62], [192.6, -4.58, 6.86, "N 4.28", 8.58, 13.88], [234.7, null, null, null, 9.34, 11.44]]}}, "the_hardest_collision": {"about": "The step with the greatest force on the projectile, before anything had left. Its potential energy counts from the slab at rest and the projectile far away, and is a single point in each method on r²SCAN's structures. ", "fs": 26.5, "depth_Å": -0.73, "nearest_atom": "Ti", "distance_Å": 1.76, "r²SCAN_force_eV_per_Å": 26.2, "the_projectile's_kinetic_energy_eV": 14.38, "potential_energy_eV": {"r²SCAN": 16.8, "r²SCAN+rVV10": 16.58, "PBEsol": 15.52, "RPBE": 17.42}, "the_methods'_spread": "1.90 eV, which is 5% of the impact's energy"}, "tests": [{"test": "The whole impact again in PBEsol, on the slab relaxed in that at the same lattice", "outcome": "The Ar is reflected, and keeps 7.28 eV (20.8% of its energy). Nothing else leaves within 268 fs. No bond is left broken or new.", "the_projectile's_greatest_depth_Å": 0.46, "the_fastest_recoil_eV": 6.05}, {"test": "The whole impact again in RPBE, on the slab relaxed in that at the same lattice", "outcome": "The Ar is reflected, and keeps 6.92 eV (19.8% of its energy). Nothing else leaves within 298 fs. No bond is left broken or new.", "the_projectile's_greatest_depth_Å": 0.23, "the_fastest_recoil_eV": 5.86}], "starting_structure": {"about": "36 atoms at and beneath the first contact, relaxed in r²SCAN. All places are in Cartesian Å, with x and y from the aim, and z from the host's top. The line of flight crosses x = y = 0 at z = -0.18.", "cell": [[12.673, 4.224, 0.0], [-4.224, 12.673, 0.0], [0.0, 0.0, 22.5]], "atoms": ["N 0.96 1.02 0.00", "N -1.15 -1.09 0.00", "N 3.07 -1.09 0.00", "N -1.15 3.13 0.00", "N 0.96 -3.20 0.00", "N -3.26 1.02 0.00", "N 3.07 3.13 0.00", "N -3.26 -3.20 0.00", "Ti 0.96 -1.09 -0.18", "Ti -1.15 1.02 -0.18", "Ti 3.07 1.02 -0.18", "Ti 0.96 3.13 -0.18", "Ti -1.15 -3.20 -0.18", "Ti -3.26 -1.09 -0.18", "Ti 3.07 -3.20 -0.18", "Ti -3.26 3.13 -0.18", "N 0.96 -1.09 -2.16", "N -1.15 1.02 -2.16", "N 3.07 1.02 -2.16", "N 0.96 3.13 -2.16", "N -1.15 -3.20 -2.16", "N -3.26 -1.09 -2.16", "N 3.07 -3.20 -2.16", "N -3.26 3.13 -2.16", "Ti 0.96 1.02 -2.18", "Ti -1.15 -1.09 -2.18", "Ti 3.07 -1.09 -2.18", "Ti -1.15 3.13 -2.18", "Ti 0.96 -3.20 -2.18", "Ti -3.26 1.02 -2.18", "Ti 3.07 3.13 -2.18", "Ti -3.26 -3.20 -2.18", "Ti 0.96 -1.09 -4.26", "Ti -1.15 1.02 -4.26", "N 0.96 1.02 -4.28", "N -1.15 -1.09 -4.28"]}, "run_times": ["r²SCAN relaxation in VASP, 2 runs (200 atoms): 3,911 to 8,617 s each on 32 vCPUs (AMD EPYC).", "single points of a free atom or molecule in VASP, in several spin states (r²SCAN) (1 atoms): 32 s on 16 vCPUs (AMD EPYC).", "a leg of a r²SCAN trajectory in VASP, 5 runs (201 atoms): 6,049 to 12,511 s each on 32 vCPUs (AMD EPYC).", "single points in VASP (r²SCAN, r²SCAN+rVV10, PBEsol, RPBE), 2 runs (200 to 201 atoms): 2,264 to 2,329 s each on 32 vCPUs (AMD EPYC).", "single points of a free atom or molecule in VASP, in several spin states (r²SCAN, r²SCAN+rVV10, PBEsol, RPBE) (1 atoms): 54 s on 16 vCPUs (AMD EPYC).", "r²SCAN relaxation in VASP, after an impact (200 atoms): 5,081 s on 32 vCPUs (Intel Xeon).", "r²SCAN single point in VASP, with Bader's charges by critic2 (200 atoms): 1,158 s on 32 vCPUs (AMD EPYC).", "PBEsol relaxation in VASP (200 atoms): 6,035 s on 32 vCPUs (AMD EPYC).", "single points of a free atom or molecule in VASP, in several spin states (PBEsol) (1 atoms): 13 s on 16 vCPUs (AMD EPYC).", "a leg of a PBEsol trajectory in VASP, 3 runs (201 atoms): 4,624 to 12,222 s each on 32 vCPUs (AMD EPYC, Intel Xeon).", "PBEsol relaxation in VASP, after an impact (200 atoms): 2,947 s on 32 vCPUs (Intel Xeon).", "RPBE relaxation in VASP (200 atoms): 5,757 s on 32 vCPUs (AMD EPYC).", "single points of a free atom or molecule in VASP, in several spin states (RPBE) (1 atoms): 24 s on 16 vCPUs (AMD EPYC).", "a leg of a RPBE trajectory in VASP, 4 runs (201 atoms): 3,957 to 12,407 s each on 32 vCPUs (AMD EPYC).", "RPBE relaxation in VASP, after an impact (200 atoms): 7,103 s on 32 vCPUs (Intel Xeon)."]}